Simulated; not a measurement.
{"property": "segregation of a dopant, solute or vacancy to a planar fault", "host": "AlN", "host_structure": "wurtzite", "fault": "I1 stacking fault on (0 0 0 1)", "guest": "Ge on a site of Al, at a charge of +1", "series": ["Guests on sites of Al at the I1 stacking fault on (0 0 0 1) in wurtzite AlN"], "definition": "A segregation energy is that of the cell with the guest at a site, less that with it at the reference, 13.4 Å from the fault's middle. A negative one means that the fault binds the guest. The cell has a uniform background of opposite charge, and no free carriers. The record is for this charge alone, which needn't be the stable one. The fault is polar: in r²SCAN an electron's potential energy steps by −0.291 eV across it, as the height rises towards the cation face. So a positive guest lies 0.291 eV higher anywhere above the fault, until free carriers screen the step. Its energies are shifted to count from the crystal on the other side, with the repeated cell's own field taken out. Every method takes r²SCAN's step, so they agree more than they otherwise would.", "method": "r²SCAN, with plane waves and PAW, in a fixed periodic cell of 264 sites, in which the faults lie 27 Å apart and the guest 10.8 Å from its images. The learned potential PET-MAD, which knows no charge, relaxed 24 starts, with the guest or its neighbours pushed off each site. r²SCAN relaxed every atom, from each ideal site, shaken and without symmetry. The plane waves faded out smoothly about a cutoff of 510 eV, with Gaussian smearing of 0.01 eV, and energies are taken to zero width. The k-mesh was 2×2×1, shifted off Γ. The DFT code's search for lower electronic states ran on each final structure, and included magnetic ones. HSE06 and PBEsol repeated the main sites as single points on r²SCAN's structures, at 480 and 480 eV. The structures were scaled by 1.002 for PBEsol, which brings the pure host to that functional's own volume. There is no spin–orbit coupling, and no vibration or temperature. Neighbours are listed out to 2.30 Å, or to 1.22 times the nearest one's distance if that is more.", "known_errors": "No segregation energy has been checked against a measurement. Wider or longer cells moved ten guests' energies by 0.003 eV (3%) on average, and at most by 0.019. A search with about three times the starts, and harder shakes, changed one of 32 cases drawn at random by over 0.01 eV: an interstitial H, by 0.08. None of those guests had a lone pair.", "segregation_energy_on_the_site_nearest_the_fault's_middle_eV": {"r2SCAN": 0.046, "HSE06": 0.046, "PBEsol": 0.05}, "agreement": "The methods agree on the sign. They span 0.004, or 8% of their mean size.", "lowest_site_near_the_fault": {"height_ang": -3.45, "segregation_energy_eV": {"r2SCAN": 0.001, "HSE06": 0.0, "PBEsol": 0.005}}, "sites": [{"height_ang": -0.96, "segregation_energy_eV": {"r2SCAN": 0.046, "HSE06": 0.046, "PBEsol": 0.05}, "r2SCAN": {"without_the_guest": {"stacking": "cubic", "neighbours_ang": "3 N at 1.889, 1 N at 1.911", "bader_charge_e": 2.5}, "neighbours_ang": "3 N at 1.872, 1 N at 1.888", "move_off_the_site_ang": 0.0, "bader_charge_e": 2.07, "gap_on_a_mesh_that_misses_the_band_edges_eV": 4.86}}, {"height_ang": 1.55, "segregation_energy_eV": {"r2SCAN": 0.181, "HSE06": 0.184, "PBEsol": 0.184}, "r2SCAN": {"without_the_guest": {"stacking": "hexagonal", "neighbours_ang": "3 N at 1.893, 1 N at 1.898", "bader_charge_e": 2.5}, "neighbours_ang": "4 N at 1.879", "move_off_the_site_ang": 0.02, "bader_charge_e": 2.05, "gap_on_a_mesh_that_misses_the_band_edges_eV": 4.78}}, {"height_ang": -3.45, "segregation_energy_eV": {"r2SCAN": 0.001, "HSE06": 0.0, "PBEsol": 0.005}, "r2SCAN": {"without_the_guest": {"stacking": "hexagonal", "neighbours_ang": "3 N at 1.889, 1 N at 1.899", "bader_charge_e": 2.5}, "neighbours_ang": "3 N at 1.873, 1 N at 1.879", "move_off_the_site_ang": 0.0, "bader_charge_e": 2.08, "gap_on_a_mesh_that_misses_the_band_edges_eV": 4.97}}, {"height_ang": 4.04, "segregation_energy_eV": {"r2SCAN": 0.298}, "r2SCAN": {"without_the_guest": {"stacking": "hexagonal", "neighbours_ang": "3 N at 1.889, 1 N at 1.898", "bader_charge_e": 2.5}, "neighbours_ang": "3 N at 1.872, 1 N at 1.877", "move_off_the_site_ang": 0.0, "bader_charge_e": 2.08, "gap_on_a_mesh_that_misses_the_band_edges_eV": 4.75}}, {"height_ang": 11.52, "segregation_energy_eV": {"r2SCAN": 0.292}, "r2SCAN": {"without_the_guest": {"stacking": "hexagonal", "neighbours_ang": "3 N at 1.889, 1 N at 1.898", "bader_charge_e": 2.5}, "neighbours_ang": "3 N at 1.872, 1 N at 1.878", "move_off_the_site_ang": 0.0, "bader_charge_e": 2.08, "gap_on_a_mesh_that_misses_the_band_edges_eV": 4.93}}, {"height_ang": -13.41, "role": "the reference", "stands_at_eV": 0.0, "r2SCAN": {"without_the_guest": {"stacking": "hexagonal", "neighbours_ang": "3 N at 1.889, 1 N at 1.898", "bader_charge_e": 2.5}, "neighbours_ang": "3 N at 1.872, 1 N at 1.878", "move_off_the_site_ang": 0.0, "bader_charge_e": 2.08, "gap_on_a_mesh_that_misses_the_band_edges_eV": 4.99}}], "clean_fault_r2SCAN": {"energy_mJ_per_m2": 105, "expansion_along_the_normal_ang": 0.036, "volume_for_each_site_ang3": 10.42}, "perfect_crystal_r2SCAN": {"space_group": "P6_3mc (186)", "unstrained_cell_to_which_the_indices_refer": {"a_ang": 3.107, "b_ang": 3.107, "c_ang": 4.979, "alpha": 90.0, "beta": 90.0, "gamma": 120.0}, "bulk_modulus_at_fixed_shape_and_sites_GPa": 211, "unstrained_gap_eV": 4.91}, "structures_r2SCAN": {"about": "The atoms are those nearest the guest, in Å from it, with z along the fault's normal.", "cell_ang": [[9.321, -5.382, 0.0], [0.0, 10.763, 0.0], [-1.554, 0.897, 27.42]], "at_a_height_of_-0.96_ang": ["Ge 0.000 0.000 0.000", "N 0.000 1.774 -0.599", "N -1.536 -0.887 -0.599", "N 1.536 -0.887 -0.599", "N 0.000 0.000 1.888", "N 0.000 0.000 -3.090", "Al 0.000 1.795 -2.539", "Al -1.554 -0.897 -2.539", "Al 1.554 -0.897 -2.539", "Al -1.577 0.910 2.525", "Al 1.577 0.910 2.525", "Al 0.000 -1.821 2.525", "Al 1.577 2.703 0.001", "Al 3.129 0.015 0.001", "Al -1.552 -2.717 0.001", "Al 1.552 -2.717 0.001", "Al -3.129 0.015 0.001", "Al -1.577 2.703 0.001"], "at_the_reference": ["Ge 0.000 0.000 0.000", "N 1.536 0.887 -0.600", "N 0.000 -1.774 -0.600", "N -1.536 0.887 -0.600", "N 0.000 0.000 1.878", "N 0.000 0.000 -3.090", "Al 1.578 0.911 2.506", "Al 0.000 -1.822 2.506", "Al -1.578 0.911 2.506", "Al 1.554 0.897 -2.539", "Al 0.000 -1.795 -2.539", "Al -1.555 0.897 -2.539", "Al 1.552 2.717 0.002", "Al 3.128 -0.015 0.002", "Al 1.577 -2.702 0.002", "Al -1.577 -2.702 0.002", "Al -3.129 -0.015 0.002", "Al -1.552 2.717 0.002"]}, "run_times": ["r²SCAN relaxation of the perfect crystal, in the DFT code (4 atoms): 10 s on 8 vCPUs (AMD EPYC).", "r²SCAN relaxation of a fault, with single points of it and of the perfect crystal, in the DFT code, 2 runs (22 to 38 atoms): 43 to 101 s each on 16 vCPUs (AMD EPYC).", "a search of a guest's sites and forms on the learned potential PET-MAD (264 atoms): 138 s on 16 vCPUs (AMD EPYC).", "r²SCAN runs of the wide cell without a guest, in the DFT code, 2 runs (264 atoms): 46 to 72 s each on 16 vCPUs (AMD EPYC, Intel Xeon).", "r²SCAN relaxation and single point of a guest at one site, in the DFT code, 6 runs (264 atoms): 193 to 382 s each on 16 vCPUs (AMD EPYC, Intel Xeon).", "HSE06 single points on r²SCAN's structures, in the DFT code (264 atoms): 2,704 s on 32 vCPUs (AMD EPYC 9755).", "PBEsol search for the perfect crystal's volume, in the DFT code (4 atoms): 4 s on 8 vCPUs (AMD EPYC).", "PBEsol single points on r²SCAN's structures, in the DFT code, 4 runs (264 atoms): 77 to 221 s each on 16 vCPUs (AMD EPYC, Intel Xeon)."]}